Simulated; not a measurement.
{"film": "amorphous Ga–Zn oxide (Ga:Zn = 5:1)", "defect": "an added N₂ molecule", "series": "N₂ molecules in amorphous Ga–Zn oxide (Ga:Zn = 5:1), from site to site", "method": "Plane-wave PAW DFT in our DFT code, at the one k-point (¼, ¼, ¼) and at the film's own fixed lattice. r²SCAN found the structures, with the middle of a smooth cutoff at 330 eV in the searches and then at 540 eV. HSE06, DD-PBE0 and HISS are single points at those structures, at 510 eV. DD-PBE0 has 1/ε∞ = 0.309 of exact exchange, by the film's calculated ε∞, and HISS is a double range-separated hybrid. An even number of electrons was relaxed without spin, and then tested for a lower magnetic state in r²SCAN, but not in the hybrids. \"HSE06, relaxed\" is no single point, but has each structure converged again in HSE06. At each charge DFT relaxed starting structures about the site. Where a first round of those gave a form of the wanted sort, with an even number of electrons, a learned potential proposed more. The lowest form of that sort was taken, which needn't be the lowest in the cell. Where hops were searched, it then settled, step by step, into any lower minimum that it reaches with its charge kept, either over less than 0.2 eV or, if that minimum is no hop away, by a way no higher than its lowest hop. The film wasn't annealed about it. Only whole, neutral N₂ was searched. The first starts lay within about 3.5 Å of the chosen O, and were followed wherever they relaxed to. No dispersion correction was added, which would lower a molecule's energy in the film. Its turning and rattling are treated as harmonic vibrations, which is crude in a wide void. A formation energy counts from the free molecule at rest. The edges are from a 2×2×2 mesh through Γ. Electrons that spread over more than a quarter of the atoms are the band's, and give no value. Atoms' charges and spins, lengths and harmonic wavenumbers are r²SCAN's, the last with all but the defect's own atoms held. A free energy adds the ideal gases, those atoms' modes and an O₂'s spin states, less the chosen O's three modes for each O of the film that those atoms include or replace, and no other change in the film's vibrations or edges. To see whether the glass itself had relaxed, each of r²SCAN's forms was undone and relaxed, which can miss a gain. A form one hop away wasn't, and may include one. It's the end of a hop that was recorded, and others may end lower. In, Ga and Zn count as bonded to O, F or N within 2.65, 2.35 and 2.5 Å, and to Cl within 0.35 more. Two anions are bonded within 2.1 Å, or 2.3 with Cl. A metal's count of O leaves out an added O₂. Its bond to O is broken or made if it passes that length by 0.15 Å on both sides. Coordinates are in Å from the middle of the defect's anions, or from the O that has most of a lone hole, as are a form's distances to the chosen site and to other forms. The film's change leaves out any atom that is added or taken out, with its bonds.", "film's_making": "The film is modelled by 8 cubic, periodic and stoichiometric cells of 174 atoms, with no surface and no hydrogen of their own. A learned potential cooled each from a melt, at 10 K/ps from 1,900 to 700 K, at no pressure. r²SCAN relaxed the cells to zero pressure, though a cube keeps a shear stress of about 1 GPa, and aged them: it put a vacancy (neutral, and +2) or a proton at each O, or a hydride beside each metal atom, relaxed, undid that and relaxed again, and kept any form that was over 0.04 eV lower with no O–O or metal–metal bond. A wider search can still find lower ones. A sputtered or ALD film isn't made so, and its structure may differ.", "known_errors": "At 30 sites of ten such defects in three compositions, r²SCAN's search was repeated with up to twice the starts and other random shakes. Of their 55 forms, 51 kept their energy within 0.05 eV. The other four differed by 0.3 to 0.5 eV (20 to 35% of r²SCAN's mean gap), two each way, so a search can miss a lower form. In cells four times as large, relaxed again in r²SCAN at the lower cutoff and with no new search, 55 formation energies moved by 0.13 eV, and 39 levels by 0.12 (root mean squares; both about 9% of that gap). Those of charged added O, of two holes and of two trapped electrons moved by up to 0.5. At the same structures, 16 r²SCAN levels differed in VASP by 0.04 eV, and 47 formation energies by 0.08 (root mean squares; 3 and 6% of that gap).", "lab_check": "No energy or level of this defect in an amorphous film was compared with a measurement, so those and their trends with composition are unchecked.", "cell": {"atoms": "Ga60 Zn12 O102", "side_Å": 12.86, "film's_density_g/cm³": 5.2}, "site": "cell 7, site 150, an O that was chosen beside its cell's widest void", "cell's_gap_eV": {"r²SCAN": 2.26, "HSE06": 3.5, "DD-PBE0": 4.81, "HISS": 4.45, "HSE06, relaxed": 3.53}, "charges": [{"charge": "0", "starting_structures": "27", "it_is": "an N₂ molecule", "bonds": ["N–N at 1.092 Å"], "its_anions": [{"atom": "N", "its_metals_(and_how_many_O_each_has)": "none", "Bader_charge_e": -0.01}, {"atom": "N", "its_metals_(and_how_many_O_each_has)": "none", "Bader_charge_e": -0.07}], "from_the_chosen_site_Å": 2.22, "film's_change": {"furthest_move": "O by 0.49 Å"}, "atoms_within_3.5_Å_xyz": "N 0.18 -0.50 -0.12; N -0.18 0.50 0.12; O -1.88 0.91 -1.71; O 1.26 -1.19 2.12; O -2.58 -0.08 1.02; O 0.96 -0.58 -2.67; O 2.81 -0.79 -0.18; Ga -2.45 1.63 -0.05; Ga 1.99 -2.18 0.67; O 0.85 2.20 -2.00; O 0.70 2.97 0.82; Ga 1.62 0.54 2.73; O -1.26 -2.24 -2.08; O 0.04 1.42 2.99; Ga -1.86 0.55 2.70; Ga -0.26 1.12 -3.12; Ga 2.61 -0.50 -2.02; O 0.86 -3.25 -0.18; Ga -2.31 -0.71 -2.41", "its_own_atoms'_wavenumbers_cm⁻¹": [2408, 288, 260, 214, 197, 145], "formation_energy_eV": {"r²SCAN": 1.12, "HSE06": 1.52, "DD-PBE0": 1.48, "HISS": 1.45, "HSE06, relaxed": 1.52}, "to_add_for_a_free_energy_eV": {"against": "1 bar of N₂", "100 °C": 0.63}}], "note_on_the_runs": "A run of rough relaxations has up to four, with the time of all and the steps of the longest.", "run_times": ["rough r²SCAN relaxations of a search, in our DFT code, 9 runs (174 to 176 atoms): 52 to 887 s each on 4 vCPUs (AMD EPYC, Intel Xeon).", "relaxations with a learned potential, and not DFT (176 atoms): 7 s on one shared H100.", "r²SCAN relaxation and single point, in our DFT code, 2 runs (174 to 176 atoms): 243 to 319 s each on 8 vCPUs (AMD EPYC, Intel Xeon).", "single points in HSE06, DD-PBE0, HISS, with the search for lower states, in our DFT code, 2 runs (174 to 176 atoms): 38 to 47 s each on one H100.", "HSE06 relaxation and single point, in our DFT code, 2 runs (174 to 176 atoms): 21 to 26 s each on one H100.", "r²SCAN force constants by finite differences, in our DFT code, 2 runs (174 to 176 atoms): 336 to 563 s each on 8 vCPUs (Intel Xeon).", "the molecule N₂ in each method, with its modes, in our DFT code (2 atoms): 217 s on 8 vCPUs (AMD EPYC).", "single points in r²SCAN, HSE06, DD-PBE0, HISS, with the search for lower states, in our DFT code (174 atoms): 127 s on one H100.", "single points in HSE06, with the search for lower states, in our DFT code (174 atoms): 41 s on one H100."]}